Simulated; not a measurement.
{"material": "P6₃/mmc LiO(10-10) on F-43m AlAs(110)", "family": "junctions of semiconductors and insulators", "design": {"substrate": "AlAs", "film": "LiO", "fit": 1}, "method": "One abrupt interface between two stoichiometric slabs in vacuum, at 0 K, with the film strained to the substrate. Indices are on the axes of each space group's standard setting. Each crystal was relaxed beforehand in r²SCAN+rVV10 in VASP. The learned potential PET-MAD ranked its faces and endings, and with D3 chose the arrangement, and but for magnetic metals and some other magnets set the film's thinning and inner displacements and each slab's far face, which DFT holds as they are. r²SCAN+rVV10 in our DFT code (PAW, 480 eV, dipole correction) relaxed up to 6 Å on each side of the interface, and the same atoms of each slab alone, for up to three pairs of endings. The values are those of the pair with the highest work of separation less the cost of its two cuts, which is the potential's less what the bare slabs gain in DFT. Band edges are those of the unstrained bulk crystals in HSE06, plus any spin–orbit shift from r²SCAN in VASP, lined up by the atoms' potentials in each slab's middle, and followed to the interface along any field there.", "check_against_measurements": {"summary": "The valence offsets were compared with published measurements on 103 pairs, whatever face was measured, and the conduction offsets on 40, many of them derived from measured gaps. They were 0.91 and 0.93 eV off (root mean square). Half of the valence offsets were within 0.38 eV, but 19 missed by over 1 eV, and the worst by 3.9 eV. Sorted afterwards, those with a face that is said to be made neutral by a partly filled plane, or with a warning of a field, did no better than predicting no change, and those with a gap of over 6 eV were about 1.2 eV off. The work and the dipole are unchecked. About a fifth of the library was added after this comparison: most of its magnets, ordered alloys and semimetals, every crystal of over 24 atoms, and those with Pr, Nd or a noble gas.", "properties": {"valence offset": {"bar": "missed, with a mean error in a change of 0.92 eV, against a bar of 0.35 and 1.76 for predicting no change", "least_change_taken_as_resolved": "0.95 eV"}, "conduction offset": {"bar": "missed, with a mean error in a change of 0.70 eV, against a bar of 0.35 and 1.42 for predicting no change", "least_change_taken_as_resolved": "0.95 eV"}}}, "known_limit": "Our DFT code often warns that a k-mesh, which is shifted off Γ, lacks the crystal's symmetry. For 107 bulk crystals with that warning, the HSE06 gaps were within 0.1 eV of VASP's. Its effect on the slabs is untested.", "warnings": ["Nothing tests how far the two crystals would react in time, or whether this interface could be grown. Other faces, endings or oxygen contents can give very different values."], "caution": "Some of these results are doubtful; see the notes after them.", "substrate": {"formula": "AlAs", "space_group": "F-43m", "lattice_lengths_A": [5.667, 5.667, 5.667], "face": "(110)", "cells_in_the_ending": 1, "outer_planes_before_relaxing": "AlAs, AlAs at 2.0 Å", "on_the_relaxed_bare_face": "each element's outermost atom lies at a depth of 0.0 Å for As and 0.7 Å for Al", "hse06_gap_eV": 1.98, "r2scan_rvv10_gap_without_spin_orbit_coupling_eV": 1.76, "spin_orbit_coupling_included": true, "bare_ionisation_energy_eV": 5.74, "bare_electron_affinity_eV": 3.76}, "film": {"formula": "LiO", "space_group": "P6_3/mmc", "lattice_lengths_A": [3.1, 3.1, 7.562], "face": "(10-10)", "cells_in_the_ending": 1, "outer_planes_before_relaxing": "Li, O₂ at 0.9 Å, Li₂ at 1.8 Å, LiO₂ at 2.7 Å", "on_the_relaxed_bare_face": "each element's outermost atom lies at a depth of 0.0 Å for Li and 0.8 Å for O", "note": "The lattice lengths are the unstrained crystal's, and the bare levels the strained film's.", "hse06_gap_eV": 4.36, "r2scan_rvv10_gap_without_spin_orbit_coupling_eV": 2.72, "spin_orbit_coupling_included": false, "bare_ionisation_energy_eV": 4.51, "bare_electron_affinity_eV": 0.15}, "fit": "4 cells of LiO(10-10) on 4 of AlAs(110), with [1-213] along [1-10], in 90.8 Å² and 264 atoms; the film is strained by +1.1% and −4.2% in the plane and +1.0% along its normal", "values": {"valence_offset_eV": 0.39, "conduction_offset_eV": 2.77, "work_of_separation_J_per_m2": 0.2, "shortest_distance_across_A": 2.73, "interface_dipole_eV": -0.85, "alignment": "staggered (type II), with the lower conduction edge in AlAs and the higher valence edge in LiO"}, "standard_errors": {}, "definitions": {"valence_offset_eV": "The film's valence edge less the substrate's.", "conduction_offset_eV": "The film's conduction edge less the substrate's.", "work_of_separation_J_per_m2": "The energy to part the interface into two relaxed slabs, with the film still strained.", "shortest_distance_across_A": "The shortest distance between an atom of the substrate and one of the film.", "interface_dipole_eV": "How far joining raises the film's levels against the substrate's, from where a common vacuum level puts them."}, "search": ["the learned potential PET-MAD, with D3's dispersion, relaxed 32 placings, and has a work of separation of 0.33 J/m² for this one", "AlAs ends, before relaxing and in one cell of its face, in AlAs, AlAs at 2.0 Å", "LiO ends, before relaxing and in one cell of its face, in Li, O₂ at 0.9 Å, Li₂ at 1.8 Å, LiO₂ at 2.7 Å"], "other_endings": [], "bonding": "shortest distance across 2.73 Å (Li–As, the film's atom first); contacts within 1.17 times their covalent radii and 0.7 Å of both atoms' shortest: Li–As 3.3 per nm² at 2.73–2.83 Å", "structure": {"cell_A": [[-8.015, 0.0, 0.0], [-4.007, -11.334, 0.0], [0.0, 0.0, 50.4]], "symbols": "Al As Al As Al As Al As Al As Al As Al As Al As Al As Al As Al As Al As Al As Al As Al As Al As Al As Al As Al As Al As Al As Al As Al As Al As Al As Al As Al As Al As Al As Al As Al As Al As Al As Al As Al As Al As Li O O Li Li Li O O Li O O Li Li Li O O Li O O Li Li Li O O Li O O Li Li Li O O Li O O Li Li Li O O Li O O Li Li O O Li Li O O Li Li Li O O Li O O Li Li Li O O Li O O Li Li Li O O Li O O Li Li Li O O Li O O Li Li Li O O Li O O Li Li O O Li Li O O Li Li Li O O Li O O Li Li Li O O Li O O Li Li Li O O Li O O Li Li Li O O Li O O Li Li Li O O Li O O Li Li O O Li Li O O Li Li Li O O Li O O Li Li Li O O Li O O Li Li Li O O Li O O Li Li Li O O Li O O Li Li Li O O Li O O Li Li O O Li", "substrate_atoms": 72, "positions_from_the_learned_potential_A": [[-8.02, -6.1, 8.12], [-6.01, -1.59, 7.44], [-6.01, -2.82, 9.57], [-8.02, -4.24, 9.68], [-8.01, -5.68, 11.68], [-6.01, -1.44, 11.64], [-6.01, -2.83, 13.66], [-8.01, -4.25, 13.66], [-8.01, -5.67, 15.67], [-6.01, -1.42, 15.67], [-6.01, -2.83, 17.67], [-8.01, -4.25, 17.67], [-8.02, -5.67, 19.65], [-6.01, -1.45, 19.7], [-6.01, -2.82, 21.76], [-8.01, -4.25, 21.68], [-8.07, -6.11, 23.2], [-6.04, -1.57, 23.89], [-4.01, -6.1, 8.12], [-2.01, -1.59, 7.44], [-2.0, -2.82, 9.57], [-4.01, -4.24, 9.68], [-4.01, -5.68, 11.68], [-2.0, -1.44, 11.64], [-2.0, -2.83, 13.66], [-4.01, -4.25, 13.66], [-4.01, -5.67, 15.67], [-2.0, -1.42, 15.67], [-2.0, -2.83, 17.67], [-4.01, -4.25, 17.67], [-4.0, -5.68, 19.65], [-2.01, -1.43, 19.7], [-1.99, -2.82, 21.74], [-4.0, -4.23, 21.67], [-3.98, -6.08, 23.2], [-1.99, -1.56, 23.86], [-4.01, -0.43, 8.12], [-6.01, -7.25, 7.44], [-6.01, -8.49, 9.57], [-8.02, -9.91, 9.68], [-4.01, -0.01, 11.68], [-6.01, -7.11, 11.64], [-6.01, -8.5, 13.66], [-8.01, -9.92, 13.66], [-8.01, -11.33, 15.67], [-6.01, -7.08, 15.67], [-6.01, -8.5, 17.67], [-8.01, -9.92, 17.67], [-4.02, -0.02, 19.64], [-6.01, -7.09, 19.68], [-6.04, -8.51, 21.68], [-8.05, -9.91, 21.66], [-4.02, -0.41, 23.22], [-6.02, -7.25, 23.78], [-8.02, -0.43, 8.12], [-10.02, -7.25, 7.44], [-10.02, -8.49, 9.57], [-4.01, -9.91, 9.68], [-8.01, -0.01, 11.68], [-10.02, -7.11, 11.64], [-10.02, -8.5, 13.66], [-4.01, -9.92, 13.66], [-4.01, -11.33, 15.67], [-10.02, -7.08, 15.67], [-10.02, -8.5, 17.67], [-4.01, -9.92, 17.67], [-8.01, -0.02, 19.63], [-10.02, -7.1, 19.71], [-10.03, -8.47, 21.78], [-4.01, -9.89, 21.62], [-8.01, -0.41, 23.12], [-10.04, -7.27, 23.95], [-4.72, -0.39, 42.96], [-8.5, -10.04, 42.2], [-9.95, -10.58, 42.2], [-3.5, -9.62, 41.23], [-6.93, -11.0, 41.24], [-4.22, -1.81, 40.42], [-1.41, -0.67, 40.49], [-8.01, -0.11, 40.49], [-5.22, -10.31, 39.56], [-4.0, -0.12, 39.51], [-5.43, -0.66, 39.51], [-11.0, -11.04, 38.63], [-2.45, -1.08, 38.63], [-4.72, -0.39, 37.75], [-5.94, -10.55, 37.75], [-4.5, -10.06, 37.75], [-5.72, -8.89, 36.83], [-8.5, -10.06, 36.82], [-9.95, -10.55, 36.82], [-3.46, -9.6, 35.93], [-6.97, -11.02, 35.93], [-4.22, -1.81, 35.03], [-1.43, -0.63, 35.03], [-8.0, -0.15, 35.04], [-5.22, -10.31, 34.11], [-3.99, -0.15, 34.11], [-5.44, -0.63, 34.11], [-10.98, -11.02, 33.21], [-2.46, -1.1, 33.22], [-4.72, -0.39, 32.32], [-5.94, -10.55, 32.32], [-4.5, -10.06, 32.32], [-5.72, -8.89, 31.41], [-8.52, -10.04, 31.4], [-9.94, -10.58, 31.4], [-3.45, -9.6, 30.49], [-6.99, -11.02, 30.49], [-4.22, -1.81, 29.58], [-1.42, -0.65, 29.65], [-8.02, -0.11, 29.64], [-5.22, -10.3, 28.7], [-4.01, -0.12, 28.66], [-5.42, -0.67, 28.66], [-3.91, -8.16, 27.83], [-7.48, -9.59, 27.89], [-5.97, -10.57, 26.95], [-4.53, -10.05, 26.89], [-5.74, -8.84, 26.05], [-3.71, -3.22, 42.96], [-3.49, -1.54, 42.2], [-4.94, -2.08, 42.2], [-6.51, -1.12, 41.23], [-1.92, -2.5, 41.24], [-3.21, -4.64, 40.42], [-8.43, -3.5, 40.49], [-7.01, -2.95, 40.49], [-8.22, -1.81, 39.56], [-3.0, -2.95, 39.51], [-4.42, -3.49, 39.51], [-5.99, -2.54, 38.63], [-1.44, -3.91, 38.63], [-3.72, -3.22, 37.75], [-0.93, -2.05, 37.75], [-7.5, -1.56, 37.75], [-0.71, -0.39, 36.83], [-3.49, -1.56, 36.82], [-4.94, -2.05, 36.82], [-6.47, -1.1, 35.93], [-1.96, -2.52, 35.93], [-3.21, -4.64, 35.03], [-8.44, -3.46, 35.03], [-7.0, -2.98, 35.04], [-8.22, -1.81, 34.11], [-2.99, -2.98, 34.11], [-4.44, -3.46, 34.11], [-5.97, -2.52, 33.21], [-1.46, -3.93, 33.22], [-3.72, -3.22, 32.32], [-0.93, -2.05, 32.32], [-7.5, -1.56, 32.32], [-0.71, -0.39, 31.41], [-3.51, -1.54, 31.4], [-4.93, -2.08, 31.4], [-6.45, -1.09, 30.5], [-1.99, -2.53, 30.5], [-3.21, -4.64, 29.57], [-8.43, -3.51, 29.65], [-7.01, -2.96, 29.65], [-8.22, -1.81, 28.77], [-3.01, -2.95, 28.66], [-4.42, -3.5, 28.66], [-10.97, -11.04, 27.84], [-2.5, -1.12, 27.9], [-0.92, -2.1, 27.05], [-7.52, -1.53, 27.01], [-0.81, -0.46, 26.14], [-2.71, -6.06, 42.96], [-2.49, -4.37, 42.2], [-3.94, -4.91, 42.2], [-5.51, -3.96, 41.23], [-8.94, -5.33, 41.24], [-10.23, -7.47, 40.42], [-7.43, -6.33, 40.49], [-6.01, -5.78, 40.49], [-7.22, -4.64, 39.56], [-10.01, -5.79, 39.51], [-3.42, -6.33, 39.51], [-4.99, -5.37, 38.63], [-8.46, -6.74, 38.63], [-2.71, -6.06, 37.75], [-7.94, -4.88, 37.75], [-6.5, -4.4, 37.75], [-7.72, -3.22, 36.83], [-2.49, -4.4, 36.82], [-3.94, -4.88, 36.82], [-5.47, -3.93, 35.93], [-8.97, -5.35, 35.93], [-10.23, -7.47, 35.03], [-7.44, -6.3, 35.03], [-6.0, -5.81, 35.04], [-7.22, -4.64, 34.11], [-10.01, -5.81, 34.11], [-3.43, -6.3, 34.11], [-4.97, -5.35, 33.21], [-8.47, -6.77, 33.22], [-2.71, -6.06, 32.32], [-7.94, -4.88, 32.32], [-6.5, -4.4, 32.32], [-7.72, -3.22, 31.41], [-2.5, -4.37, 31.4], [-3.92, -4.91, 31.4], [-5.46, -3.93, 30.49], [-8.99, -5.36, 30.49], [-10.23, -7.47, 29.57], [-7.43, -6.31, 29.64], [-6.01, -5.77, 29.66], [-7.22, -4.64, 28.69], [-10.01, -5.78, 28.66], [-3.4, -6.33, 28.65], [-5.94, -2.5, 27.86], [-1.47, -3.93, 27.86], [-7.93, -4.9, 26.87], [-6.5, -4.36, 26.94], [-7.67, -3.16, 26.05], [-9.72, -8.89, 42.96], [-9.5, -7.21, 42.2], [-2.93, -7.74, 42.2], [-4.5, -6.79, 41.23], [-7.93, -8.16, 41.24], [-9.22, -10.31, 40.42], [-6.42, -9.17, 40.49], [-5.01, -8.61, 40.49], [-6.22, -7.47, 39.56], [-9.01, -8.62, 39.51], [-10.44, -9.16, 39.51], [-3.98, -8.21, 38.63], [-7.46, -9.58, 38.63], [-9.73, -8.89, 37.75], [-6.94, -7.72, 37.75], [-5.5, -7.23, 37.75], [-6.72, -6.06, 36.83], [-9.5, -7.23, 36.82], [-2.93, -7.72, 36.82], [-4.47, -6.77, 35.93], [-7.97, -8.18, 35.93], [-9.23, -10.31, 35.03], [-6.44, -9.13, 35.03], [-5.0, -8.65, 35.04], [-6.22, -7.47, 34.11], [-9.0, -8.65, 34.11], [-10.45, -9.13, 34.11], [-3.97, -8.19, 33.21], [-7.47, -9.6, 33.22], [-9.73, -8.89, 32.32], [-6.94, -7.72, 32.32], [-5.5, -7.23, 32.32], [-6.73, -6.06, 31.41], [-9.52, -7.2, 31.4], [-2.92, -7.74, 31.4], [-4.45, -6.76, 30.51], [-8.0, -8.2, 30.49], [-9.24, -10.31, 29.56], [-6.43, -9.17, 29.66], [-5.0, -8.64, 29.65], [-6.21, -7.47, 28.77], [-9.02, -8.61, 28.65], [-10.43, -9.17, 28.65], [-4.94, -5.35, 27.9], [-8.51, -6.78, 27.85], [-6.91, -7.74, 27.04], [-5.49, -7.2, 27.05], [-6.67, -6.09, 26.13]], "relaxed_positions_A": [[-8.02, -6.1, 8.12], [-6.01, -1.59, 7.44], [-6.01, -2.82, 9.57], [-8.02, -4.24, 9.68], [-8.01, -5.68, 11.68], [-6.01, -1.44, 11.64], [-6.01, -2.83, 13.66], [-8.01, -4.25, 13.66], [-8.01, -5.67, 15.67], [-6.01, -1.42, 15.67], [-6.01, -2.83, 17.67], [-8.01, -4.25, 17.67], [-8.02, -5.67, 19.66], [-6.01, -1.45, 19.7], [-6.0, -2.81, 21.78], [-8.0, -4.24, 21.68], [-8.07, -6.09, 23.25], [-6.02, -1.58, 23.91], [-4.01, -6.1, 8.12], [-2.01, -1.59, 7.44], [-2.0, -2.82, 9.57], [-4.01, -4.24, 9.68], [-4.01, -5.68, 11.68], [-2.0, -1.44, 11.64], [-2.0, -2.83, 13.66], [-4.01, -4.25, 13.66], [-4.01, -5.67, 15.67], [-2.0, -1.42, 15.67], [-2.0, -2.83, 17.67], [-4.01, -4.25, 17.67], [-4.0, -5.67, 19.66], [-2.01, -1.43, 19.69], [-1.98, -2.81, 21.76], [-3.99, -4.23, 21.68], [-3.98, -6.08, 23.23], [-1.98, -1.58, 23.89], [-4.01, -0.43, 8.12], [-6.01, -7.25, 7.44], [-6.01, -8.49, 9.57], [-8.02, -9.91, 9.68], [-4.01, -0.01, 11.68], [-6.01, -7.11, 11.64], [-6.01, -8.5, 13.66], [-8.01, -9.92, 13.66], [-8.01, -11.33, 15.67], [-6.01, -7.08, 15.67], [-6.01, -8.5, 17.67], [-8.01, -9.92, 17.67], [-4.02, -0.01, 19.66], [-6.01, -7.09, 19.68], [-6.04, -8.5, 21.7], [-8.04, -9.91, 21.67], [-4.0, -0.42, 23.24], [-6.01, -7.25, 23.8], [-8.02, -0.43, 8.12], [-10.02, -7.25, 7.44], [-10.02, -8.49, 9.57], [-4.01, -9.91, 9.68], [-8.01, -0.01, 11.68], [-10.02, -7.11, 11.64], [-10.02, -8.5, 13.66], [-4.01, -9.92, 13.66], [-4.01, -11.33, 15.67], [-10.02, -7.08, 15.67], [-10.02, -8.5, 17.67], [-4.01, -9.92, 17.67], [-8.01, -0.01, 19.65], [-10.01, -7.11, 19.71], [-10.03, -8.46, 21.79], [-4.01, -9.89, 21.64], [-8.0, -0.4, 23.17], [-10.04, -7.28, 23.97], [-4.72, -0.39, 42.98], [-8.5, -10.04, 42.22], [-9.95, -10.58, 42.22], [-3.5, -9.62, 41.25], [-6.93, -11.0, 41.26], [-4.22, -1.81, 40.44], [-1.42, -0.67, 40.51], [-8.01, -0.11, 40.51], [-5.22, -10.31, 39.59], [-4.0, -0.12, 39.53], [-5.43, -0.66, 39.53], [-11.0, -11.04, 38.65], [-2.45, -1.08, 38.65], [-4.72, -0.39, 37.77], [-5.94, -10.55, 37.77], [-4.5, -10.07, 37.77], [-5.72, -8.89, 36.85], [-8.5, -10.07, 36.84], [-9.95, -10.55, 36.84], [-3.47, -9.6, 35.95], [-6.97, -11.02, 35.95], [-4.22, -1.81, 35.05], [-1.43, -0.63, 35.06], [-8.0, -0.15, 35.06], [-5.22, -10.31, 34.13], [-4.0, -0.15, 34.13], [-5.44, -0.63, 34.13], [-10.98, -11.02, 33.24], [-2.46, -1.1, 33.24], [-4.72, -0.39, 32.34], [-5.94, -10.55, 32.34], [-4.5, -10.07, 32.34], [-5.72, -8.89, 31.43], [-8.52, -10.03, 31.4], [-9.94, -10.58, 31.4], [-3.46, -9.6, 30.52], [-6.98, -11.02, 30.52], [-4.22, -1.81, 29.6], [-1.43, -0.65, 29.65], [-8.02, -0.11, 29.64], [-5.23, -10.3, 28.7], [-4.02, -0.11, 28.65], [-5.42, -0.67, 28.65], [-3.92, -8.16, 27.89], [-7.51, -9.6, 27.91], [-5.98, -10.56, 26.93], [-4.53, -10.05, 26.86], [-5.74, -8.85, 26.09], [-3.72, -3.22, 42.98], [-3.49, -1.54, 42.22], [-4.94, -2.08, 42.22], [-6.51, -1.12, 41.25], [-1.92, -2.5, 41.26], [-3.22, -4.64, 40.44], [-8.43, -3.5, 40.51], [-7.01, -2.95, 40.51], [-8.23, -1.81, 39.59], [-3.0, -2.95, 39.53], [-4.43, -3.5, 39.53], [-5.99, -2.54, 38.65], [-1.45, -3.91, 38.65], [-3.72, -3.22, 37.77], [-0.93, -2.05, 37.77], [-7.5, -1.57, 37.77], [-0.71, -0.39, 36.85], [-3.5, -1.57, 36.84], [-4.94, -2.05, 36.84], [-6.47, -1.1, 35.95], [-1.96, -2.52, 35.95], [-3.22, -4.64, 35.05], [-8.45, -3.47, 35.06], [-7.0, -2.98, 35.06], [-8.23, -1.81, 34.13], [-2.99, -2.98, 34.13], [-4.44, -3.47, 34.13], [-5.97, -2.52, 33.24], [-1.46, -3.93, 33.24], [-3.72, -3.22, 32.34], [-0.93, -2.05, 32.34], [-7.5, -1.57, 32.34], [-0.71, -0.39, 31.43], [-3.51, -1.54, 31.41], [-4.93, -2.08, 31.41], [-6.46, -1.09, 30.52], [-1.98, -2.53, 30.52], [-3.21, -4.64, 29.59], [-8.43, -3.51, 29.64], [-7.01, -2.96, 29.65], [-8.22, -1.81, 28.76], [-3.02, -2.95, 28.65], [-4.42, -3.5, 28.66], [-10.95, -11.01, 27.89], [-2.52, -1.13, 27.93], [-0.92, -2.1, 27.02], [-7.52, -1.53, 26.98], [-0.79, -0.44, 26.19], [-2.71, -6.06, 42.98], [-2.49, -4.37, 42.22], [-3.94, -4.91, 42.22], [-5.51, -3.96, 41.25], [-8.94, -5.33, 41.26], [-10.23, -7.48, 40.44], [-7.43, -6.34, 40.51], [-6.01, -5.78, 40.51], [-7.22, -4.64, 39.59], [-10.02, -5.79, 39.53], [-3.42, -6.33, 39.53], [-4.99, -5.38, 38.65], [-8.46, -6.75, 38.65], [-2.72, -6.06, 37.77], [-7.94, -4.88, 37.77], [-6.5, -4.4, 37.77], [-7.72, -3.22, 36.85], [-2.49, -4.4, 36.84], [-3.94, -4.88, 36.84], [-5.47, -3.94, 35.95], [-8.98, -5.35, 35.95], [-10.23, -7.47, 35.05], [-7.44, -6.3, 35.06], [-6.0, -5.82, 35.06], [-7.22, -4.64, 34.13], [-10.01, -5.82, 34.13], [-3.44, -6.3, 34.13], [-4.97, -5.35, 33.24], [-8.47, -6.77, 33.24], [-2.72, -6.06, 32.34], [-7.94, -4.88, 32.34], [-6.5, -4.4, 32.34], [-7.72, -3.23, 31.43], [-2.5, -4.37, 31.41], [-3.93, -4.91, 31.4], [-5.46, -3.93, 30.52], [-8.98, -5.35, 30.52], [-10.23, -7.48, 29.59], [-7.44, -6.31, 29.64], [-6.01, -5.77, 29.65], [-7.22, -4.64, 28.69], [-10.01, -5.78, 28.65], [-3.4, -6.33, 28.64], [-5.93, -2.49, 27.9], [-1.5, -3.94, 27.88], [-7.93, -4.9, 26.81], [-6.49, -4.36, 26.92], [-7.69, -3.17, 26.09], [-9.73, -8.89, 42.98], [-9.5, -7.21, 42.22], [-2.94, -7.75, 42.22], [-4.51, -6.79, 41.25], [-7.94, -8.16, 41.26], [-9.23, -10.31, 40.44], [-6.42, -9.17, 40.51], [-5.01, -8.62, 40.51], [-6.22, -7.48, 39.59], [-9.01, -8.62, 39.53], [-10.44, -9.16, 39.53], [-3.98, -8.21, 38.65], [-7.46, -9.58, 38.65], [-9.73, -8.89, 37.77], [-6.94, -7.72, 37.77], [-5.5, -7.23, 37.77], [-6.72, -6.06, 36.85], [-9.51, -7.23, 36.84], [-2.94, -7.72, 36.84], [-4.47, -6.77, 35.95], [-7.97, -8.19, 35.95], [-9.23, -10.31, 35.05], [-6.44, -9.13, 35.06], [-5.0, -8.65, 35.06], [-6.22, -7.47, 34.13], [-9.01, -8.65, 34.13], [-10.45, -9.13, 34.13], [-3.97, -8.19, 33.24], [-7.47, -9.6, 33.24], [-9.73, -8.89, 32.34], [-6.94, -7.72, 32.34], [-5.5, -7.23, 32.34], [-6.73, -6.06, 31.43], [-9.52, -7.2, 31.41], [-2.93, -7.75, 31.4], [-4.45, -6.76, 30.53], [-7.99, -8.19, 30.52], [-9.23, -10.31, 29.59], [-6.43, -9.17, 29.66], [-5.0, -8.63, 29.65], [-6.22, -7.48, 28.78], [-9.03, -8.62, 28.65], [-10.44, -9.17, 28.65], [-4.92, -5.34, 27.93], [-8.52, -6.8, 27.89], [-6.92, -7.74, 27.01], [-5.48, -7.21, 27.03], [-6.66, -6.08, 26.18]], "largest_force_eV_per_A": 0.035}, "notes_on_the_results": {"warnings": ["The joined cell has next to no gap in r²SCAN, so the offsets depend on how the states there are filled."]}, "run_times": ["structure search with the learned potential PET-MAD and D3 (264 atoms): 659 s on 16 vCPUs (AMD EPYC).", "r²SCAN+rVV10 potentials and edges of a bulk crystal in our DFT code, 2 runs (2 to 8 atoms): 4 s each on 16 vCPUs (AMD EPYC).", "HSE06 band edges of a bulk crystal in our DFT code, 2 runs (2 to 8 atoms): 3 to 6 s each on 16 vCPUs (AMD EPYC).", "r²SCAN+rVV10 relaxation of a slab in our DFT code, 3 runs (72 to 264 atoms): 26 to 426 s each on 16 vCPUs (AMD EPYC).", "r²SCAN+rVV10 single point of a slab in our DFT code, 3 runs (72 to 264 atoms): 47 to 284 s each on 16 vCPUs (AMD EPYC)."]}